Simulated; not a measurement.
{"formula": "BaLa2Cu6", "space_group": "P6/mmm", "property": "Bader charges", "method": {"name": "r²SCAN, with Bader's analysis of the density", "program": "our DFT code", "known_error": "In our tests on over 100 crystals, our DFT code's and VASP's mean charges of an element differed by 0.01 e in the median, and by about 0.3 e at most, in perchlorates, where our DFT code's match a calculation with all the electrons."}, "notes": ["A Bader charge is not an oxidation state: in a salt it's usually smaller, and in an alloy it also counts how the atoms share the space.", "Our own script averages the atoms' charges, and gives any maximum of the density on a bond between two like atoms of a non-metal or metalloid to those atoms.", "Electrons between the atoms, as in an electride, count as an atom's unless the density has a maximum there."], "values": {"mean_charges_e": {"Ba": 1.12, "La": 1.44, "Cu": -0.67}, "mean_basin_volumes_Å3": {"Ba": 25.3, "La": 23.7, "Cu": 20.5}}, "structure": {"cell": {"a": 7.505, "c": 4.012}, "sites": [["Ba", "1a", 0, 0, 0], ["La", "2c", "1/3", "2/3", 0], ["Cu", "6k", 0.339, 0, 0.5]], "relaxed_in": "r²SCAN", "starting_structure": "a guess, made by putting other elements into a known structure and scaling its cell"}, "ground_state": {"method": "r²SCAN", "program": "our DFT code", "energy_above_hull_meV_per_atom": 54, "magnetic_order": "none"}, "run_times": {"this_property": ["Our DFT code, r²SCAN single point with Bader charges (9 atoms, 637 k-points): 33 s on 4 vCPUs (Intel Xeon)."]}}